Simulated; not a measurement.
{"formula": "Ag(AsF6)F", "space_group": "Imma", "property": "phonon spectrum", "method": {"name": "harmonic phonons by finite displacements in r²SCAN", "program": "Our DFT code for the forces and phonopy 4.13 for the interpolation, with our own scripts for the force constants and sums", "known_error": "In our tests of r²SCAN, 11 of 136 crystals with a measured structure had an imaginary mode, and in 7 crystals whose lowest mode was at 20i to 73i cm⁻¹, VASP's lay within 9 cm⁻¹ of it."}, "notes": ["The force constants are from frozen waves at 5 distinct wavevectors, on a superlattice that is at least 13 Å across.", "The LO–TO splitting is from Born charges and ε∞ found by perturbation theory in our DFT code with PBEsol+U, on the crystal as relaxed in PBEsol+U, with a U of 5 eV on Ag, so the longitudinal modes and the highest frequency are less sure than the rest.", "The optical frequencies at Γ are without the shift of the longitudinal modes.", "The zone's boundary is listed only where a wave doubles the cell.", "The dispersion's lines are in the reciprocal axes of the conventional cell, and run from Γ up to the wave that doubles the primitive cell. A point with * is interpolated, which is least sure for the lowest branches, and can make a real mode imaginary. At ζ = 0 the longitudinal modes have their shift for that direction.", "A negative frequency is an imaginary one.", "Wavevectors q are in the reciprocal axes of the conventional cell. After ≡ comes the shortest equivalent one.", "The remaining notes are on the crystal's structure and ground state.", "r²SCAN can choose the wrong magnetic order, or give one to a crystal that really has none."], "caution": "Some of these results are doubtful; see the notes after them.", "values": {"has_imaginary_modes": null, "highest_frequency_cm-1": 770, "optical_frequencies_at_gamma_cm-1": [25, 36, 39, 41, 52, 59, 76, 84, 102, 114, 115, 121, 131, 147, 149, 165, 195, 207, 217, 219, 234, 237, 276, 280, 326, 328, 332, 360, 370, 373, 374, 375, 381, 381, 389, 396, 396, 455, 483, 528, 539, 567, 582, 623, 624, 625, 630, 675, 675, 744, 749], "highest_longitudinal_frequency_at_gamma_cm-1": 770, "frequencies_at_zone_boundary_cm-1": {"q = (0, 0, 1) ≡ (0, 1, 0)": [-4, 16, 18, 28, 35, 37, 50, 56, 60, 61, 64, 74, 118, 132, 138, 142, 150, 164, 178, 210, 216, 217, 219, 228, 237, 252, 280, 328, 330, 332, 362, 369, 374, 375, 378, 380, 381, 396, 397, 398, 455, 519, 523, 533, 578, 586, 590, 593, 643, 675, 676, 696, 744, 751], "q = (1/2, 0, 1/2)": [9, 21, 23, 24, 40, 41, 44, 53, 62, 66, 80, 93, 103, 123, 126, 132, 154, 168, 174, 191, 212, 214, 232, 235, 266, 275, 275, 279, 328, 332, 368, 368, 372, 376, 378, 380, 380, 381, 398, 408, 500, 511, 512, 538, 565, 575, 594, 620, 635, 643, 674, 675, 757, 761], "q = (0, 1/2, 1/2)": [16, 23, 29, 32, 33, 36, 46, 57, 57, 68, 85, 104, 108, 111, 119, 150, 151, 158, 167, 207, 213, 213, 217, 233, 236, 265, 278, 328, 329, 330, 367, 370, 373, 375, 379, 383, 385, 391, 399, 402, 455, 505, 522, 530, 563, 571, 618, 626, 631, 647, 674, 675, 760, 763], "q = (1/2, 1/2, 0)": [26, 26, 32, 32, 36, 36, 53, 53, 57, 57, 94, 94, 102, 102, 142, 142, 150, 150, 187, 187, 213, 213, 234, 234, 273, 273, 276, 276, 329, 329, 367, 367, 375, 375, 377, 377, 391, 391, 392, 392, 510, 510, 518, 518, 577, 577, 628, 628, 632, 632, 675, 675, 747, 747]}, "dispersion_cm-1": {"(ζ, 0, 0)": {"ζ = 0": [0, 0, 0, 25, 36, 39, 41, 52, 62, 76, 84, 102, 114, 121, 121, 131, 147, 149, 165, 195, 207, 217, 219, 234, 237, 280, 282, 326, 328, 332, 360, 370, 373, 374, 375, 381, 389, 389, 396, 396, 455, 483, 539, 562, 567, 582, 623, 624, 630, 670, 675, 675, 744, 749], "ζ = 1/2*": [7, 21, 24, 32, 35, 36, 45, 55, 64, 66, 74, 96, 100, 114, 125, 148, 156, 165, 175, 189, 212, 214, 232, 235, 267, 274, 276, 281, 327, 332, 362, 369, 370, 374, 379, 381, 389, 390, 394, 394, 499, 507, 520, 536, 573, 582, 609, 610, 644, 649, 675, 676, 746, 747], "ζ = 1": [-4, 16, 18, 28, 35, 37, 50, 56, 60, 61, 64, 74, 118, 132, 138, 142, 150, 164, 178, 210, 216, 217, 219, 228, 237, 252, 280, 328, 330, 332, 362, 369, 374, 375, 378, 380, 381, 396, 397, 398, 455, 519, 523, 533, 578, 586, 590, 593, 643, 675, 676, 696, 744, 751]}, "(0, ζ, 0)": {"ζ = 0": [0, 0, 0, 32, 36, 39, 41, 52, 59, 76, 84, 102, 114, 115, 121, 131, 147, 165, 173, 202, 207, 217, 219, 234, 243, 276, 280, 326, 328, 332, 360, 370, 374, 375, 381, 381, 389, 394, 396, 397, 455, 483, 528, 539, 567, 582, 624, 625, 630, 675, 675, 696, 744, 749], "ζ = 1/2*": [20, 23, 25, 31, 33, 40, 50, 54, 55, 75, 79, 80, 114, 115, 140, 141, 142, 163, 174, 209, 209, 217, 217, 231, 241, 264, 279, 328, 329, 331, 365, 369, 374, 375, 378, 381, 385, 396, 396, 397, 455, 501, 528, 529, 572, 580, 611, 616, 634, 675, 676, 696, 744, 750], "ζ = 1": [-4, 16, 18, 28, 35, 37, 50, 56, 60, 61, 64, 74, 118, 132, 138, 142, 150, 164, 178, 210, 216, 217, 219, 228, 237, 252, 280, 328, 330, 332, 362, 369, 374, 375, 378, 380, 381, 396, 397, 398, 455, 519, 523, 533, 578, 586, 590, 593, 643, 675, 676, 696, 744, 751]}, "(0, 0, ζ)": {"ζ = 0": [0, 0, 0, 25, 36, 39, 42, 52, 59, 76, 84, 102, 114, 115, 121, 131, 147, 149, 179, 195, 207, 217, 219, 234, 237, 276, 280, 326, 328, 332, 360, 370, 373, 374, 379, 381, 381, 396, 396, 409, 455, 483, 528, 539, 567, 582, 623, 624, 625, 638, 675, 675, 749, 770], "ζ = 1/2*": [17, 22, 25, 34, 41, 42, 44, 49, 59, 65, 69, 86, 115, 125, 131, 135, 150, 157, 177, 203, 212, 214, 217, 233, 236, 265, 279, 328, 328, 332, 368, 369, 372, 376, 376, 387, 389, 390, 393, 406, 455, 499, 527, 536, 561, 577, 607, 611, 634, 660, 674, 675, 758, 765], "ζ = 1": [-4, 16, 18, 28, 35, 37, 50, 56, 60, 61, 64, 74, 118, 132, 138, 142, 150, 164, 178, 210, 216, 217, 219, 228, 237, 252, 280, 328, 330, 332, 362, 369, 374, 375, 378, 380, 381, 396, 397, 398, 455, 519, 523, 533, 578, 586, 590, 593, 643, 675, 676, 696, 744, 751]}}, "density_of_states": {"bin_width_cm-1": 40, "percent_of_modes": [10, 10, 6, 7, 4, 9, 5, 1, 4, 17, 1, 1, 3, 3, 4, 5, 5, 0, 3, 1], "percent_imaginary": "<0.1"}, "mean_frequency_cm-1": null, "zero_point_energy_meV_per_atom": null, "vibrational_entropy_J_per_K_mol_atoms": null, "isochoric_heat_capacity_J_per_K_mol_atoms": null}, "structure": {"cell": {"a": 7.554, "b": 11.202, "c": 6.528}, "sites": [["Ag", "4c", 0.25, 0.25, 0.25], ["As", "4a", 0, 0, 0], ["F", "4e", 0, 0.25, 0.3576], ["F", "8h", 0, 0.0011, 0.262], ["F", "16j", 0.1646, 0.1112, 0.9983]], "relaxed_in": "r²SCAN", "starting_structure": "a guess, made by putting other elements into another crystal's structure, and relaxing or resizing it with learned potentials"}, "ground_state": {"method": "r²SCAN", "program": "our DFT code", "energy_above_hull_meV_per_atom": 0, "magnetic_order": "antiferromagnetic"}, "notes_on_the_results": {"notes": ["It isn't settled whether any mode is imaginary. The lowest calculated mode is 4i cm⁻¹ at the zone-boundary point q = (0, 0, 1) ≡ (0, 1, 0). That mode's stiffness is within the calculation's noise of zero. It has 90% of its kinetic energy on F and 10% on Ag. F moves furthest.", "The sums over the modes don't count as values, since they need every mode to be real, which is in doubt. With every imaginary mode taken as a real one of the same size, the sums over the zone give a mean frequency of 310 cm⁻¹, a zero-point energy of 57.7 meV per atom, and at 298 K an entropy of 27.3 and a heat capacity of 19.9 J/(K·mol of atoms). The lowest gap in the spectrum runs from 332 to 360 cm⁻¹.", "The forces are those of its calculated antiferromagnetic order at 0 K.", "The remaining notes are on the crystal's structure and ground state.", "Without a U, the gap in r²SCAN of a compound with moments on an open d shell can be several times too narrow."]}, "run_times": {"this_property": ["Our DFT code, r²SCAN single point, 76 runs (spin-polarised): from 19 s (18 atoms, 128 k-points) to 93 s (36 atoms, 64 k-points) on 16 vCPUs (AMD EPYC), summing to 83 min.", "Our DFT code, PBEsol+U single point, 4 runs (18 atoms, spin-polarised): from 8 s to 11 s (both of those: 16 k-points, light settings) on 4 vCPUs (AMD EPYC), summing to 41 s.", "Our DFT code, PBEsol+U single point (18 atoms, 128 k-points, spin-polarised): 13 s on 16 vCPUs (AMD EPYC).", "Our DFT code, PBEsol+U search for the lowest filling of the orbitals, 2 runs (18 atoms, spin-polarised, light settings): 9 s (2×2×2 k-mesh) and 11 s (16 k-points) on 4 vCPUs (AMD EPYC).", "Our DFT code, PBEsol+U relaxation, 2 runs (18 atoms, spin-polarised): 11 s (45 k-points, 2 steps) and 15 s (32 k-points, 9 steps) on 16 vCPUs (AMD EPYC).", "Our DFT code, PBEsol+U single point with band energies, 3 runs (18 atoms, 128 k-points, spin-polarised): from 15 s (bands at 17 k-points) to 23 s (bands at 97 k-points) on 16 vCPUs (AMD EPYC), summing to 58 s.", "Our DFT code, PBEsol+U DFPT permittivity and Born charges with their ground state (18 atoms, 48 k-points, further k-points of its own for the field's response, spin-polarised): 96 s on 16 vCPUs (AMD EPYC).", "phonopy, phonon spectrum and thermal properties from given force constants (18 atoms): 6 s on 4 vCPUs (AMD EPYC).", "phonopy, phonon density of states from given force constants (18 atoms): 4 s on 4 vCPUs (AMD EPYC).", "phonopy, phonon dispersion from given force constants (18 atoms): 2 s on 4 vCPUs (AMD EPYC).", "Together these used 23 vCPU-hours."]}}